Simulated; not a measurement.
{"property": "ideal tensile strength", "host": "NaCl", "host_structure": "rock-salt", "load": "tension along [1 1 1]", "series": ["Ideal strengths of rock-salt NaCl", "The ideal strength of rock-salt crystals in tension along [1 1 1]"], "definition": "The crystal is stretched along [1 1 1], which is z, with its atoms and the other five stresses relaxed. The x axis is along [1 -1 0]. The ideal strength is the first peak of the true stress against the engineering strain, along a path that keeps the cell's periodicity and the symmetry that the load leaves. It is an upper bound for a crystal with no defects, and real ones usually fail far below it.", "method": "r²SCAN, PBEsol and RPBE each relaxed the crystal and followed its own path, in VASP 6.6.1 (a patched build), in a cell of 2 atoms with 512 k-points and Gaussian smearing of 0.07 eV. All values are from plane waves to 600 eV and the PAW datasets Na_pv and Cl_h. Stresses were corrected for the basis's Pulay stress. An optimiser of ours relaxed whatever the load's symmetry leaves free, until what was left should change the stress by about 1% or 0.02 GPa, though a point, even the peak, can be some 6% high where the crystal is about to give way. The highest point was then nudged, within that symmetry, and relaxed again more tightly. A fall of under 2% or 0.03 GPa isn't counted as a peak. The peak is the highest calculated point, so its strain can be off by half a step, and its stress can be about 2% low. HSE06 is a single point at r²SCAN's peak, on 125 k-points. Its stress is the slope of its energy along that path, with r²SCAN's change to the finer mesh added, so it only estimates its own peak. The runs had no spin. r²SCAN's path was tested near its highest stress, and further back if it was unstable there. The test took the phonons by finite displacements (Phonopy), at the 16 wavevectors of a supercell of 32 atoms with 16 k-points, and long waves in every direction from the elastic constants under that stress. It misses instabilities at other wavevectors, and any that has healed by that strain. Wavevectors are in the conventional cell's reciprocal vectors. A long wave's stiffness isn't given where a phonon at Γ is imaginary. Gaps are those on the k-mesh. There is no spin–orbit coupling, zero-point motion or temperature.", "known_errors": "On the cases calculated so far, the main method missed its check against published measurements, most of them taken from abstracts or at second hand: the limit in tension should be at least the strength of the best whiskers, nanowires and sheets, and was 2.4 times that at the median of 31 axes. But it was over 10% below in 5, mostly fcc metals along [1 1 0], whose measurements are themselves doubtful. Over all, the order was right in 84% of the pairs whose measurements differ by over 30%. In a sample of cases, a finer k-mesh with less smearing moved most peaks by under 1%, but several metals' by up to 7%. Where a curve pauses, the mesh can also decide whether that pause counts as the first peak, and so change the value severalfold. Single points in a second code, our DFT code, on the same structures gave most peak stresses within 2%, and all over 1 GPa within 6%. Where PBEsol's peak was estimated in the same way as HSE06's, as a test, it missed that functional's own by 1% at the median, but by over 10% in a few cases.", "peak_stress_GPa": {"r2SCAN": 12.7, "PBEsol": 12.3, "RPBE": 9.64, "HSE06": 12.1}, "agreement": "The methods span 3.06 GPa, or 26% of their mean size.", "strain_at_the_peak_percent": {"r2SCAN": 52.5, "PBEsol": 52.5, "RPBE": 47.5}, "how_the_path_ends": {"r2SCAN, PBEsol and RPBE": "The stress passes through a smooth peak."}, "earlier_instability": "In r²SCAN the path becomes unstable at about 22.4% strain and 8.24 GPa, which is 65% of its highest stress, by a long elastic wave that runs along about (1, 0, 0) in x, y and z and moves the atoms along (0, 0, -1). Beyond that the crystal would leave this path. It may fail there, or turn into a less symmetric form that carries more, which wasn't followed.", "peak_stress_over_modulus_under_this_load_r2SCAN": 0.338, "unstrained_crystal": {"space_group": "Fm-3m (225)", "conventional_cell_to_which_the_indices_refer": {"r2SCAN": {"a_ang": 5.597}, "PBEsol": {"a_ang": 5.61}, "RPBE": {"a_ang": 5.849}}, "modulus_under_this_load_from_the_elastic_constants_r2SCAN_GPa": 38, "the_same_from_a_parabola_through_the_path's_first_three_points_r2SCAN_GPa": 35, "structure_r2SCAN": {"cell_ang": [[-1.979, -1.143, 3.232], [1.979, -1.143, 3.232], [0.0, 2.285, 3.232]], "atoms_ang": ["Na 0.000 0.000 0.000", "Cl 0.000 0.000 4.847"]}}, "path_r2SCAN": {"columns": ["strain_percent", "stress_GPa", "energy_meV_per_atom", "volume_change_percent", "strain_along_x_percent", "strain_along_y_percent", "the_Na–Cl_bond_that_stretches_most_ang", "gap_eV"], "rows": ["0.0 | 0.0 | 0.0 | 0.0 | 0.0 | 0.0 | 2.799 | 6.02", "1.0 | 0.35 | 0.3 | 0.4 | -0.3 | -0.3 | 2.803 | 5.98", "2.5 | 0.89 | 1.7 | 1.1 | -0.7 | -0.7 | 2.81 | 5.92", "5.0 | 1.85 | 6.5 | 2.4 | -1.2 | -1.2 | 2.823 | 5.8", "7.5 | 2.78 | 14.3 | 3.8 | -1.7 | -1.7 | 2.839 | 5.66", "10.0 | 3.77 | 25.3 | 5.2 | -2.2 | -2.2 | 2.856 | 5.52", "12.5 | 4.72 | 39.3 | 6.7 | -2.6 | -2.6 | 2.874 | 5.36", "15.0 | 5.64 | 56.3 | 8.5 | -2.9 | -2.9 | 2.895 | 5.18", "17.5 | 6.56 | 76.1 | 10.3 | -3.1 | -3.1 | 2.917 | 5.0", "20.0 | 7.43 | 98.8 | 12.2 | -3.3 | -3.3 | 2.94 | 4.81", "22.5 | 8.26 | 124.0 | 14.3 | -3.4 | -3.4 | 2.965 | 4.62", "25.0 | 9.0 | 151.8 | 16.4 | -3.5 | -3.5 | 2.991 | 4.43", "27.5 | 9.72 | 181.8 | 18.9 | -3.4 | -3.4 | 3.019 | 4.24", "30.0 | 10.3 | 214.1 | 21.6 | -3.3 | -3.3 | 3.049 | 4.06", "32.5 | 10.9 | 248.3 | 24.4 | -3.1 | -3.1 | 3.08 | 3.88", "35.0 | 11.4 | 284.3 | 27.3 | -2.9 | -2.9 | 3.112 | 3.7", "37.5 | 11.8 | 322.0 | 30.7 | -2.5 | -2.5 | 3.146 | 3.54", "40.0 | 12.1 | 361.1 | 34.0 | -2.2 | -2.2 | 3.181 | 3.38", "42.5 | 12.3 | 401.5 | 37.4 | -1.8 | -1.8 | 3.215 | 3.22", "45.0 | 12.5 | 442.9 | 41.2 | -1.3 | -1.3 | 3.252 | 3.07", "47.5 | 12.6 | 485.3 | 45.3 | -0.7 | -0.7 | 3.29 | 2.94", "50.0 | 12.7 | 528.4 | 49.4 | -0.2 | -0.2 | 3.328 | 2.8", "52.5 | 12.7 | 572.3 | 53.8 | 0.4 | 0.4 | 3.367 | 2.68", "55.0 | 12.6 | 616.4 | 58.4 | 1.1 | 1.1 | 3.407 | 2.56", "57.5 | 12.5 | 661.0 | 63.4 | 1.8 | 1.8 | 3.449 | 2.46", "60.0 | 12.4 | 705.9 | 68.7 | 2.7 | 2.7 | 3.491 | 2.36"]}, "tests_of_stability_r2SCAN": {"columns": ["strain_percent", "lowest_phonon", "stiffness_of_the_softest_long_wave_GPa"], "rows": ["17.5 | 2.08 THz at q = (0, 0.5, -0.5) | 4.6", "22.5 | 1.11 THz at q = (0, 0.5, -0.5) | -0.1", "25.0 | 0.29i THz at q = (0, 0.5, -0.5) | -1.5", "27.5 | 1.36i THz at q = (0, 0.5, -0.5) | -3.1", "42.5 | 3.96i THz at Γ | –"]}, "path_PBEsol_strain_percent_and_stress_GPa": "0.0 0.0; 1.0 0.32; 2.5 0.79; 5.0 1.64; 7.5 2.52; 10.0 3.4; 12.5 4.29; 15.0 5.18; 17.5 6.04; 20.0 6.88; 22.5 7.67; 25.0 8.43; 27.5 9.13; 30.0 9.75; 32.5 10.3; 35.0 10.8; 37.5 11.2; 40.0 11.5; 42.5 11.8; 45.0 12.0; 47.5 12.2; 50.0 12.2; 52.5 12.3; 55.0 12.2; 57.5 12.2; 60.0 12.0; 62.5 11.8", "path_RPBE_strain_percent_and_stress_GPa": "0.0 0.0; 1.0 0.3; 2.5 0.76; 5.0 1.55; 7.5 2.34; 10.0 3.13; 12.5 3.9; 15.0 4.65; 17.5 5.36; 20.0 6.04; 22.5 6.68; 25.0 7.24; 27.5 7.75; 30.0 8.19; 32.5 8.57; 35.0 8.89; 37.5 9.16; 40.0 9.36; 42.5 9.5; 45.0 9.6; 47.5 9.64; 50.0 9.63; 52.5 9.58; 55.0 9.49; 57.5 9.38", "at_the_highest_stress_r2SCAN": {"space_group": "R-3m (166)", "stresses_xx_yy_zz_yz_xz_xy_GPa_tension_positive": [0.0, 0.0, 12.7, 0.0, 0.0, 0.0], "bonds_in_the_cell_with_their_lengths_unstrained_and_here_ang": ["6 Na–Cl: 2.80 to 3.37"], "structure": {"cell_ang": [[-1.987, -1.147, 4.928], [1.987, -1.147, 4.928], [0.0, 2.295, 4.928]], "atoms_ang": ["Na 0.000 0.000 0.000", "Cl 0.000 0.000 7.392"]}}, "gaps_there_on_HSE06's_mesh_eV": {"HSE06": 3.21, "r2SCAN": 2.68}, "run_times": ["r²SCAN relaxation of the crystal, in VASP (2 atoms): 82 s on 16 vCPUs (AMD EPYC).", "r²SCAN relaxations along the path, in VASP (2 atoms): 1,022 s on 16 vCPUs (AMD EPYC).", "HSE06 single point at the peak, in VASP (2 atoms): 140 s on 32 vCPUs (AMD EPYC).", "r²SCAN single point at the peak, in VASP (2 atoms): 31 s on 16 vCPUs (AMD EPYC).", "r²SCAN phonons and stiffness of the unstrained crystal, in VASP (32 atoms): 455 s on 32 vCPUs (Intel Xeon).", "r²SCAN phonons and stiffness of the strained crystal, in VASP, 5 runs (32 atoms): 645 to 964 s each on 32 vCPUs (AMD EPYC).", "PBEsol relaxation of the crystal, in VASP (2 atoms): 8 s on 16 vCPUs (AMD EPYC).", "PBEsol relaxations along the path, in VASP (2 atoms): 153 s on 16 vCPUs (Intel Xeon).", "RPBE relaxation of the crystal, in VASP (2 atoms): 15 s on 16 vCPUs (AMD EPYC).", "RPBE relaxations along the path, in VASP (2 atoms): 191 s on 16 vCPUs (Intel Xeon)."]}